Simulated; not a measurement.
{"series": "Adsorption of Si2H6 on H-ended (100) faces", "what_changes": "the semiconductor", "about": "These values are gathered from the members' own records, and the series may have further members that aren't given here. A pair of members is compared in the methods that have both. The methods disagree on it if two put it in opposite orders, each by more than any stated margin, and it's otherwise too close to tell if one is within that margin. Signs are counted likewise. A percentage is null where the mean size is within the margin. Agreement between methods doesn't show that they're right.", "quantities": [{"quantity": "adsorption energy, in eV", "methods_and_checks": ["Plane-wave PAW DFT, with one adsorbate in a periodic slab's cell. A learned potential proposed the poses, r²SCAN+rVV10 relaxed the best, and the other functionals took its lowest structure, which they relaxed again on metals and left as it was elsewhere, so another form may be lower in them. Each value is for the lowest structure found in which the adsorbate stays whole, counted from the clean slab and the free adsorbate, and is negative for binding. A member that reacted in every start, or in effect in its lowest structure, is missing. Reactions weren't searched for and no barrier was calculated, so a member with no remark on a lower product may be only metastable too. Members can also differ in their cell, as each one's coverage shows, and unlike surfaces in their slab's thickness and in how fully they're ended."], "members": [{"member": "Si(100)-(2×1), with one H on each dimer atom", "note": "0.8 per nm²; no bond to the surface; its class is unchecked against measurements", "r²SCAN+rVV10": -0.34, "rev-vdW-DF2": -0.36, "RPBE-D3": -0.28, "HSE06-D3": -0.53, "ωB97M-V": -0.5}, {"member": "Si₀.₅Ge₀.₅(100)-(2×1), with one H on each dimer atom", "note": "0.8 per nm²; no bond to the surface; its class is unchecked against measurements", "r²SCAN+rVV10": -0.36, "rev-vdW-DF2": -0.35, "RPBE-D3": -0.3, "HSE06-D3": -0.55, "ωB97M-V": -0.5}, {"member": "Ge(100)-(2×1), with one H on each dimer atom", "note": "0.8 per nm²; no bond to the surface; its class is unchecked against measurements", "r²SCAN+rVV10": -0.37, "rev-vdW-DF2": -0.35, "RPBE-D3": -0.31, "HSE06-D3": -0.56, "ωB97M-V": -0.51}], "agreement": {"margin": 0.05, "all methods": {"on_each_member's_sign": {"agree": 3, "disagree": 0}, "on_each_pair's_order": {"agree": 0, "disagree": 0, "too_close_to_tell": 3}}, "rev-vdW-DF2 against r²SCAN+rVV10": {"on_each_member's_sign": {"agree": 3, "disagree": 0}, "on_each_pair's_order": {"agree": 0, "disagree": 0, "too_close_to_tell": 3}, "mean_difference": 0.00333, "mean_absolute_difference_as_percent_of_the_mean_size": 4.7, "mean_absolute_difference_in_changes_between_members_as_percent_of_their_mean_size": null}, "RPBE-D3 against r²SCAN+rVV10": {"on_each_member's_sign": {"agree": 3, "disagree": 0}, "on_each_pair's_order": {"agree": 0, "disagree": 0, "too_close_to_tell": 3}, "mean_difference": 0.06, "mean_absolute_difference_as_percent_of_the_mean_size": 16.8, "mean_absolute_difference_in_changes_between_members_as_percent_of_their_mean_size": null}, "HSE06-D3 against r²SCAN+rVV10": {"on_each_member's_sign": {"agree": 3, "disagree": 0}, "on_each_pair's_order": {"agree": 0, "disagree": 0, "too_close_to_tell": 3}, "mean_difference": -0.19, "mean_absolute_difference_as_percent_of_the_mean_size": 53.3, "mean_absolute_difference_in_changes_between_members_as_percent_of_their_mean_size": null}, "ωB97M-V against r²SCAN+rVV10": {"on_each_member's_sign": {"agree": 3, "disagree": 0}, "on_each_pair's_order": {"agree": 0, "disagree": 0, "too_close_to_tell": 3}, "mean_difference": -0.147, "mean_absolute_difference_as_percent_of_the_mean_size": 41.1, "mean_absolute_difference_in_changes_between_members_as_percent_of_their_mean_size": null}}}]}